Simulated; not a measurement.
{"material": "amorphous La₅₄Si₄₆ oxynitride with 8% N", "family": "silicate, aluminate and oxynitride glasses", "design": {"Al": 0, "Mg": 0, "Sr": 0, "La": 54, "Y": 0, "Sc": 0, "Ta": 0, "Ti": 0, "nitrogen": 8}, "nominal_atomic_percent": {"La": 20.27, "Si": 17.27, "O": 57.46, "N": 5.0}, "method": "One small cell of this glass, which a learned potential quenched from the melt. r²SCAN in the DFT code relaxed the atoms without spin, in a cell whose volume the potential had set, and HSE06 was run on the result. A gap lies between a cell's highest filled and lowest empty levels at Γ, so tail and defect states count. The formation energy is from the elements' crystals and O₂ and N₂ molecules, with no correction. The quench is many orders of magnitude faster than any real melt's, and the glass has no hydrogen or pores, so a deposited film may be denser or lighter. This composition may crystallise, unmix or lose nitrogen when it is really melted.", "check_against_measurements": "None of these values has been checked against measurements.", "atoms_in_the_cell": {"La": 16, "N": 4, "O": 46, "Si": 14}, "shows_crystalline_order": false, "formation_energy_ev_per_atom": -3.232, "r2scan_gap_ev": 4.053, "hse06_gap_ev": 5.219, "relaxation": {"converged": true, "steps": 6, "energy_change_ev": -0.122, "largest_force_left_ev_per_angstrom": 0.048}, "structure_from_the_learned_potential": {"cubic_cell_side_angstrom": 10.575, "positions_angstrom": {"La": [[5.089, 7.426, 7.867], [6.526, 0.626, 7.253], [7.263, 6.544, 2.286], [5.254, 2.504, 1.911], [0.432, 1.485, 5.524], [0.72, 7.72, 0.539], [10.313, 0.469, 9.57], [4.307, 9.759, 3.085], [6.937, 4.145, 5.483], [8.934, 2.984, 1.891], [8.793, 6.86, 7.69], [4.177, 0.01, 9.983], [2.202, 4.649, 2.788], [1.107, 8.015, 4.66], [2.235, 5.123, 7.151], [6.251, 3.951, 9.235]], "N": [[2.75, 6.199, 0.727], [6.469, 10.184, 4.673], [8.653, 0.102, 2.815], [9.593, 4.218, 6.182]], "O": [[5.133, 7.508, 1.837], [3.705, 0.839, 1.486], [7.806, 8.951, 0.857], [8.6, 1.026, 5.508], [5.386, 1.831, 9.18], [3.886, 3.195, 3.761], [0.089, 8.259, 6.776], [5.218, 2.663, 6.114], [3.637, 3.759, 0.733], [4.034, 5.157, 8.974], [7.774, 2.821, 7.726], [8.279, 1.027, 0.331], [4.33, 5.692, 6.132], [3.585, 0.936, 5.081], [3.034, 9.141, 5.06], [5.751, 5.474, 3.861], [1.344, 9.206, 9.177], [7.091, 8.444, 6.717], [5.273, 7.829, 4.925], [10.465, 5.175, 0.841], [4.359, 10.057, 7.293], [10.339, 2.096, 7.771], [0.152, 10.173, 1.127], [1.778, 0.143, 6.828], [3.171, 6.428, 3.894], [6.898, 5.466, 7.409], [8.969, 9.03, 9.088], [6.139, 0.199, 1.686], [2.773, 8.619, 1.595], [10.259, 8.212, 2.673], [10.531, 2.678, 0.124], [2.482, 3.158, 5.962], [0.488, 6.781, 8.804], [6.377, 9.698, 9.211], [0.556, 10.326, 3.877], [7.196, 7.165, 9.563], [0.155, 3.277, 3.718], [7.165, 2.165, 3.609], [9.627, 4.396, 8.885], [0.66, 5.642, 4.566], [4.2, 8.142, 9.99], [8.684, 4.859, 3.675], [7.78, 7.689, 4.204], [2.538, 7.483, 7.332], [7.046, 4.06, 0.993], [1.681, 4.344, 9.529]], "Si": [[3.805, 7.533, 0.887], [10.028, 4.538, 4.575], [7.688, 10.531, 1.383], [7.538, 8.735, 9.8], [6.781, 8.569, 5.104], [3.092, 4.896, 10.294], [0.14, 4.189, 10.15], [10.189, 9.871, 2.631], [3.835, 2.556, 5.268], [4.601, 6.334, 4.652], [9.32, 3.341, 7.598], [3.18, 10.3, 6.187], [1.167, 8.076, 8.01], [7.7, 0.682, 4.184]]}}, "structure_relaxed_by_dft": {"cubic_cell_side_angstrom": 10.575, "positions_angstrom": {"La": [[5.084, 7.453, 7.863], [6.528, 0.617, 7.28], [7.29, 6.552, 2.33], [5.274, 2.501, 1.917], [0.424, 1.465, 5.514], [0.724, 7.719, 0.513], [10.327, 0.466, 9.591], [4.313, 9.782, 3.104], [6.929, 4.131, 5.48], [8.938, 2.963, 1.884], [8.786, 6.888, 7.636], [4.19, 10.57, 10.049], [2.24, 4.617, 2.839], [1.114, 8.01, 4.656], [2.227, 5.124, 7.186], [6.264, 3.947, 9.236]], "N": [[2.757, 6.203, 0.769], [6.459, 10.187, 4.653], [8.641, 0.069, 2.8], [9.578, 4.198, 6.161]], "O": [[5.169, 7.519, 1.84], [3.715, 0.87, 1.526], [7.792, 8.911, 0.842], [8.601, 1.034, 5.477], [5.415, 1.835, 9.25], [3.936, 3.225, 3.814], [0.091, 8.31, 6.747], [5.207, 2.651, 6.18], [3.641, 3.767, 0.752], [4.043, 5.17, 9.01], [7.764, 2.826, 7.707], [8.306, 0.983, 0.3], [4.312, 5.661, 6.126], [3.575, 0.964, 5.08], [3.027, 9.17, 5.054], [5.749, 5.498, 3.87], [1.342, 9.182, 9.172], [7.075, 8.518, 6.734], [5.259, 7.817, 4.993], [10.402, 5.218, 0.786], [4.367, 10.057, 7.27], [10.298, 2.061, 7.761], [0.151, 10.139, 1.128], [1.793, 0.166, 6.851], [3.177, 6.455, 3.892], [6.879, 5.504, 7.369], [8.961, 9.053, 9.075], [6.124, 0.187, 1.615], [2.828, 8.676, 1.542], [10.242, 8.183, 2.663], [10.555, 2.696, 0.118], [2.471, 3.169, 5.973], [0.482, 6.774, 8.742], [6.366, 9.678, 9.219], [0.524, 10.296, 3.884], [7.209, 7.154, 9.511], [0.163, 3.271, 3.713], [7.151, 2.138, 3.569], [9.619, 4.381, 8.871], [0.647, 5.641, 4.563], [4.233, 8.083, 9.982], [8.685, 4.842, 3.667], [7.772, 7.687, 4.26], [2.525, 7.499, 7.297], [7.057, 4.043, 0.989], [1.681, 4.369, 9.558]], "Si": [[3.831, 7.537, 0.897], [10.03, 4.526, 4.563], [7.684, 10.495, 1.356], [7.538, 8.717, 9.784], [6.754, 8.584, 5.126], [3.097, 4.905, 10.322], [0.127, 4.206, 10.137], [10.176, 9.841, 2.629], [3.836, 2.571, 5.311], [4.595, 6.339, 4.671], [9.316, 3.33, 7.586], [3.184, 10.32, 6.184], [1.157, 8.08, 7.982], [7.699, 0.674, 4.166]]}}, "run_times": ["a learned potential's quench at 7 K/ps in LAMMPS, 4 melts to a run, 4 runs (397 to 402 atoms): 3,404 to 3,783 s each on 4 vCPUs (AMD EPYC).", "a learned potential's quench of 6 small cells in LAMMPS (80 atoms): 194 s on 4 vCPUs (AMD EPYC).", "r²SCAN relaxation, 6 runs (77 to 80 atoms): 27 to 85 s each on 16 vCPUs (AMD EPYC, Intel Xeon).", "r²SCAN single point, 6 runs (77 to 80 atoms): 5 to 13 s each on 16 vCPUs (AMD EPYC, Intel Xeon).", "HSE06 single point, 6 runs (77 to 80 atoms): 13 to 40 s each on 16 vCPUs (AMD EPYC, Intel Xeon)."]}